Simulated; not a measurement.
{"series": "Light impurities in Re, between the sites", "what_changes": "the guest", "about": "These values are gathered from the members' own records, and the series may have further members that aren't given here. A pair of members is compared in the methods that have both. The methods disagree on it if two put it in opposite orders, each by more than any stated margin, and it's otherwise too close to tell if one is within that margin. Signs are counted likewise. A percentage is null where the mean size is within the margin. Agreement between methods doesn't show that they're right.", "quantities": [{"quantity": "the static solution energy from the guest's element, in eV", "methods_and_checks": [{"for": ["H"], "about": "Calculated in VASP, in an ideal crystal, at r²SCAN's structures, which began from learned potentials' searches. The other methods are single points. A check against measurements of hydrogen in metals met our marks for the heats of solution, solubilities and vacancies' binding or dissociation energies."}, {"for": ["C", "N", "O"], "about": "Calculated in VASP, in an ideal crystal, at r²SCAN's structures, which began from learned potentials' searches. The other methods are single points. A check against measurements of B, C, N or O in metals missed our marks for the heats of solution."}, {"for": ["F", "Cl"], "about": "Calculated in VASP, in an ideal crystal, at r²SCAN's structures, which began from learned potentials' searches. The other methods are single points. We found no sound measurement for this sort of guest and host, so these values are unchecked."}], "members": [{"member": "H", "note": "The guest's element is taken as H₂ gas.", "r²SCAN": 0.12, "r²SCAN+rVV10": 0.08, "PBEsol": -0.05, "RPBE": 0.29}, {"member": "C", "note": "The guest's element is taken as diamond, which is not its standard state.", "r²SCAN": 0.14, "r²SCAN+rVV10": 0.15, "PBEsol": 0.19, "RPBE": 0.17}, {"member": "N", "note": "The guest's element is taken as N₂ gas.", "r²SCAN": 0.2, "r²SCAN+rVV10": 0.06, "PBEsol": -0.01, "RPBE": 0.69}, {"member": "O", "note": "The guest's element is taken as O₂ gas.", "r²SCAN": 0.02, "r²SCAN+rVV10": -0.04, "PBEsol": 0.09, "RPBE": 0.58}, {"member": "F", "note": "The guest's element is taken as F₂ gas.", "r²SCAN": 1.75, "r²SCAN+rVV10": 1.74, "PBEsol": 2.22, "RPBE": 2.49}, {"member": "Cl", "note": "The guest's element is taken as Cl₂ gas. Its own record lists a doubt.", "r²SCAN": 6.22, "r²SCAN+rVV10": 6.15, "PBEsol": 6.14, "RPBE": 6.53}], "agreement": {"margin": 0.03, "all methods": {"on_each_member's_sign": {"agree": 3, "disagree": 2, "too_close_to_tell": 1}, "on_each_pair's_order": {"agree": 9, "disagree": 5, "too_close_to_tell": 1}}, "r²SCAN+rVV10 against r²SCAN": {"on_each_member's_sign": {"agree": 5, "disagree": 0, "too_close_to_tell": 1}, "on_each_pair's_order": {"agree": 12, "disagree": 1, "too_close_to_tell": 2}, "mean_difference": -0.0517, "mean_absolute_difference_as_percent_of_the_mean_size": 3.9, "mean_absolute_difference_in_changes_between_members_as_percent_of_their_mean_size": 2.6}, "PBEsol against r²SCAN": {"on_each_member's_sign": {"agree": 3, "disagree": 1, "too_close_to_tell": 2}, "on_each_pair's_order": {"agree": 11, "disagree": 3, "too_close_to_tell": 1}, "mean_difference": 0.0217, "mean_absolute_difference_as_percent_of_the_mean_size": 12.4, "mean_absolute_difference_in_changes_between_members_as_percent_of_their_mean_size": 11.8}, "RPBE against r²SCAN": {"on_each_member's_sign": {"agree": 5, "disagree": 0, "too_close_to_tell": 1}, "on_each_pair's_order": {"agree": 12, "disagree": 2, "too_close_to_tell": 1}, "mean_difference": 0.383, "mean_absolute_difference_as_percent_of_the_mean_size": 27.2, "mean_absolute_difference_in_changes_between_members_as_percent_of_their_mean_size": 13.6}}}, {"quantity": "the static migration barrier in the easiest direction, in eV", "methods_and_checks": [{"for": ["H"], "about": "Calculated in VASP, in an ideal crystal, at r²SCAN's structures, which began from learned potentials' searches. The other methods are single points. A check against measurements of hydrogen in metals missed our marks for the activation energies."}, {"for": ["C", "N", "O"], "about": "Calculated in VASP, in an ideal crystal, at r²SCAN's structures, which began from learned potentials' searches. The other methods are single points. A check against measurements of B, C, N or O in metals missed our marks for the diffusivities."}, {"for": ["F", "Cl"], "about": "Calculated in VASP, in an ideal crystal, at r²SCAN's structures, which began from learned potentials' searches. The other methods are single points. We found no sound measurement for this sort of guest and host, so these values are unchecked."}], "members": [{"member": "H", "r²SCAN": 0.45, "r²SCAN+rVV10": 0.47, "PBEsol": 0.53, "RPBE": 0.44}, {"member": "C", "r²SCAN": 2.47, "r²SCAN+rVV10": 2.52, "PBEsol": 2.6, "RPBE": 2.39}, {"member": "N", "r²SCAN": 1.96, "r²SCAN+rVV10": 2.01, "PBEsol": 2.03, "RPBE": 1.82}, {"member": "O", "r²SCAN": 1.24, "r²SCAN+rVV10": 1.23, "PBEsol": 1.09, "RPBE": 1.07}, {"member": "F", "note": "With vacancies in equilibrium, r²SCAN has only about 10^-3 of the guests as interstitials at 400 °C.", "r²SCAN": 0.95, "r²SCAN+rVV10": 0.94, "PBEsol": 0.89, "RPBE": 0.81}, {"member": "Cl", "note": "With vacancies in equilibrium, r²SCAN has only about 10^-17 of the guests as interstitials at 400 °C. Its own record lists a doubt.", "r²SCAN": 0.72, "r²SCAN+rVV10": 0.68, "PBEsol": 0.56, "RPBE": 0.67}], "agreement": {"margin": 0.03, "all methods": {"on_each_member's_sign": {"agree": 6, "disagree": 0}, "on_each_pair's_order": {"agree": 14, "disagree": 0, "too_close_to_tell": 1}}, "r²SCAN+rVV10 against r²SCAN": {"on_each_member's_sign": {"agree": 6, "disagree": 0}, "on_each_pair's_order": {"agree": 15, "disagree": 0}, "mean_difference": 0.01, "mean_absolute_difference_as_percent_of_the_mean_size": 2.3, "mean_absolute_difference_in_changes_between_members_as_percent_of_their_mean_size": 4.7}, "PBEsol against r²SCAN": {"on_each_member's_sign": {"agree": 6, "disagree": 0}, "on_each_pair's_order": {"agree": 14, "disagree": 0, "too_close_to_tell": 1}, "mean_difference": -0.015, "mean_absolute_difference_as_percent_of_the_mean_size": 8.3, "mean_absolute_difference_in_changes_between_members_as_percent_of_their_mean_size": 16.1}, "RPBE against r²SCAN": {"on_each_member's_sign": {"agree": 6, "disagree": 0}, "on_each_pair's_order": {"agree": 15, "disagree": 0}, "mean_difference": -0.0983, "mean_absolute_difference_as_percent_of_the_mean_size": 7.6, "mean_absolute_difference_in_changes_between_members_as_percent_of_their_mean_size": 8.0}}}, {"quantity": "log₁₀ of a lone interstitial's diffusivity in m²/s, in the fastest direction at 400 °C, by transition-state theory with the guest's own vibrations", "methods_and_checks": [{"for": ["H"], "about": "Calculated in VASP, in an ideal crystal, at r²SCAN's structures, which began from learned potentials' searches. The other methods are single points. A check against measurements of hydrogen in metals missed our marks for the activation energies."}, {"for": ["C", "N", "O"], "about": "Calculated in VASP, in an ideal crystal, at r²SCAN's structures, which began from learned potentials' searches. The other methods are single points. A check against measurements of B, C, N or O in metals missed our marks for the diffusivities."}, {"for": ["F", "Cl"], "about": "Calculated in VASP, in an ideal crystal, at r²SCAN's structures, which began from learned potentials' searches. The other methods are single points. We found no sound measurement for this sort of guest and host, so these values are unchecked."}], "members": [{"member": "H", "r²SCAN": -10.4, "r²SCAN+rVV10": -10.5, "PBEsol": -10.9, "RPBE": -10.2}, {"member": "C", "r²SCAN": -24.1, "r²SCAN+rVV10": -24.5, "PBEsol": -25.2, "RPBE": -23.6}, {"member": "N", "r²SCAN": -20.0, "r²SCAN+rVV10": -20.4, "PBEsol": -20.8, "RPBE": -19.1}, {"member": "O", "r²SCAN": -15.6, "r²SCAN+rVV10": -15.5, "PBEsol": -14.5, "RPBE": -14.3}, {"member": "F", "note": "With vacancies in equilibrium, r²SCAN has only about 10^-3 of the guests as interstitials at 400 °C.", "r²SCAN": -13.7, "r²SCAN+rVV10": -13.7, "PBEsol": -12.8, "RPBE": -12.6}, {"member": "Cl", "note": "With vacancies in equilibrium, r²SCAN has only about 10^-17 of the guests as interstitials at 400 °C. Its own record lists a doubt.", "r²SCAN": -11.7, "r²SCAN+rVV10": -11.4, "PBEsol": -10.4, "RPBE": -11.4}], "agreement": {"margin": 0.3, "all methods": {"on_each_member's_sign": {"agree": 6, "disagree": 0}, "on_each_pair's_order": {"agree": 14, "disagree": 1}}, "r²SCAN+rVV10 against r²SCAN": {"on_each_member's_sign": {"agree": 6, "disagree": 0}, "on_each_pair's_order": {"agree": 15, "disagree": 0}, "mean_difference": -0.0833, "mean_absolute_difference_as_percent_of_the_mean_size": 1.4, "mean_absolute_difference_in_changes_between_members_as_percent_of_their_mean_size": 5.4}, "PBEsol against r²SCAN": {"on_each_member's_sign": {"agree": 6, "disagree": 0}, "on_each_pair's_order": {"agree": 14, "disagree": 1}, "mean_difference": 0.15, "mean_absolute_difference_as_percent_of_the_mean_size": 6.0, "mean_absolute_difference_in_changes_between_members_as_percent_of_their_mean_size": 20.0}, "RPBE against r²SCAN": {"on_each_member's_sign": {"agree": 6, "disagree": 0}, "on_each_pair's_order": {"agree": 15, "disagree": 0}, "mean_difference": 0.717, "mean_absolute_difference_as_percent_of_the_mean_size": 4.5, "mean_absolute_difference_in_changes_between_members_as_percent_of_their_mean_size": 8.7}}}]}